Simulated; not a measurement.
{"formula": "SrAg3Ge", "space_group": "P4/nmm", "property": "orbital make-up of the electronic states", "method": {"name": "r²SCAN, with Löwdin's projections of the states", "program": "our DFT code", "known_error": "In our tests on 61 crystals, our DFT code and VASP agreed within 0.05 eV on a centre and 1 point on a share nine times in ten, but another choice of orbitals often changes a share by 10 to 60% of itself, and typically moves a centre by 0.1 eV, or by 0.3 for an early metal's d and 0.7 for a metal's p."}, "notes": ["Our DFT code projects the states on free atoms' orbitals, made orthogonal by Löwdin's method, and our own script averages over energy, so counts and shares are approximate.", "A shell's centre is the mean energy of the middle 80% of its filled states, over all its element's atoms, and its marks are the means around their 10% and 90% points. Its count includes its share of the bonds, so a formally empty shell has one too.", "Energies are from the Fermi level, and states are counted down to −12 eV, or −17 for Ge 4s and Ge 4p. A shell may have gaps between its marks, so its centre is a mean and needn't be a level. Weight in a distant band can pull a mark far out, and the centre too.", "Densities of states are of both spins, and are converged to about 5%, except beside narrow peaks and in dips. Those at the Fermi level are averaged over about 0.1 eV, so beside a steep edge they take in its tail.", "The empty d shell of Sr is projected on for the shares, and not for the counts.", "The d shell of Sr is wide enough to take in part of the neighbours' states, so its weight at the Fermi level can be too high."], "caution": "Some of these results are doubtful; see the notes after them.", "values": {"filled_shells": {"Ag 4d": {"electrons_per_atom": 9.8, "centre_eV": -5.23, "lower_mark_eV": -6.2, "upper_mark_eV": -4.2}, "Ge 4s": {"electrons_per_atom": 1.6, "centre_eV": -8.86, "lower_mark_eV": -10.0, "upper_mark_eV": -3.3}, "Ge 4p": {"electrons_per_atom": 3.7, "centre_eV": -2.81, "lower_mark_eV": -5.9, "upper_mark_eV": -1.1}}, "states_at_the_fermi_level_per_eV_per_atom": 0.41, "mean_states_per_eV_per_atom_in_ranges_from_the_fermi_level": {"−1.5 to 0 eV": 0.29, "−0.3 to 0 eV": 0.29, "0 to 0.3 eV": 0.46, "0 to 1.5 eV": 0.45}, "shares_at_the_fermi_level_percent": {"Sr 4d": 30, "Ge 4p": 13, "Ag 4d": 6, "Ge 4s": 4, "the rest": 48}, "states_at_the_fermi_level_per_eV_per_atom_of_its_element": {"Sr 4d": 0.6, "Ag 4d": 0.039, "Ge 4s": 0.081, "Ge 4p": 0.26}}, "structure": {"origin_choice": 2, "cell": {"a": 6.155, "c": 5.88}, "sites": [["Sr", "2a", 0.75, 0.25, 0], ["Ag", "2c", 0.25, 0.25, 0.1958], ["Ag", "4e", 0, 0, 0.5], ["Ge", "2c", 0.25, 0.25, 0.7533]], "relaxed_in": "r²SCAN", "starting_structure": "a guess, made by putting other elements into another crystal's structure, and relaxing or resizing it with learned potentials"}, "ground_state": {"method": "r²SCAN", "program": "our DFT code", "energy_above_hull_meV_per_atom": 52, "magnetic_order": "none"}, "notes_on_the_results": {"notes": ["Within 1.5 eV of the Fermi level the density of states, per eV and atom and averaged over about 0.1 eV, is highest (0.70) at the lower end of that range. Within 1.5 eV of the Fermi level it is lowest (0.12) at −0.80 eV.", "The rest of the states lies in shells that aren't named, such as most elements' outer s, or in no orbital, as between the atoms. At the Fermi level it is so large that the named shells are a poor description. Most metals' empty p shells aren't projected on, so their neighbours' counts and shares take in part of that weight."]}, "run_times": {"this_property": ["Our DFT code, r²SCAN single point with density of states, 2 runs (10 atoms, 6×6×6 k-mesh, 11×11×11 k-mesh for the density of states): 17 to 23 s each on 16 vCPUs (AMD EPYC).", "Of these, the runs added for the analysis of the shells (methods run: r²SCAN) used 6.1 vCPU-minutes.", "Of these, the runs added for the analysis of the Fermi level (methods run: r²SCAN) used 4.5 vCPU-minutes.", "A calculation may also rest on runs that weren't added for it."]}}